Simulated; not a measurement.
{"formula": "RaMg2H6", "space_group": "P4/mmm", "property": "orbital make-up of the electronic states", "method": {"name": "r²SCAN, with Löwdin's projections of the states", "program": "our DFT code", "known_error": "In our tests on 61 crystals, our DFT code and VASP agreed within 0.05 eV on a centre and 1 point on a share nine times in ten, but another choice of orbitals often changes a share by 10 to 60% of itself, and typically moves a centre by 0.1 eV, or by 0.3 for an early metal's d and 0.7 for a metal's p."}, "notes": ["Our DFT code projects the states on free atoms' orbitals, made orthogonal by Löwdin's method, and our own script averages over energy, so counts and shares are approximate.", "A shell's centre is the mean energy of the middle 80% of its filled states, over all its element's atoms, and its marks are the means around their 10% and 90% points. Its count includes its share of the bonds, so a formally empty shell has one too.", "Energies are from the valence-band top, and states are counted down to −12 eV. A shell may have gaps between its marks, so its centre is a mean and needn't be a level. Weight in a distant band can pull a mark far out, and the centre too.", "The shares of the highest filled and the lowest empty state are means over any states that are degenerate with them. Those within 0.3 eV can differ, since a flatter band nearby can outweigh that state.", "The empty d shell of Ra is projected on for the shares, and not for the counts.", "The d shell of Ra is wide enough to take in part of the neighbours' states, so its weight in the filled states can be too high.", "The values leave out spin–orbit coupling.", "The remaining notes are on the crystal's structure and ground state.", "Nearly all the compounds of Ra from which the hull is built are copies of like elements' compounds, so a missing competing phase is likelier than usual.", "The gap in r²SCAN is typically 20 to 30% too narrow, by our tests."], "caution": "Some of these results are doubtful; see the notes after them.", "values": {"filled_shells": {"H 1s": {"electrons_per_atom": 1.7, "centre_eV": -1.74, "lower_mark_eV": -3.8, "upper_mark_eV": -0.6}}, "shares_within_0.3_eV_of_the_valence_band_top_percent": {"H 1s": 94, "Ra 6d": 3, "the rest": 3}, "shares_within_0.3_eV_of_the_conduction_band_bottom_percent": {"H 1s": 4, "the rest": 96}, "shares_of_the_highest_filled_state_percent": {"H 1s": 97, "the rest": 3}, "shares_of_the_lowest_empty_state_percent": {"the rest": 100}}, "structure": {"cell": {"a": 3.929, "c": 8.461}, "sites": [["Ra", "1a", 0, 0, 0], ["Mg", "2h", 0.5, 0.5, 0.2878], ["H", "1c", 0.5, 0.5, 0], ["H", "1d", 0.5, 0.5, 0.5], ["H", "4i", 0, 0.5, 0.2324]], "relaxed_in": "r²SCAN", "starting_structure": "a guess, made by putting other elements into another crystal's structure, with its cell estimated from like compounds, by learned potentials and a fit to DFT's volumes"}, "ground_state": {"method": "r²SCAN", "program": "our DFT code", "energy_above_hull_meV_per_atom": 53, "magnetic_order": "none"}, "notes_on_the_results": {"notes": ["The rest of the states lies in shells that aren't named, such as most elements' outer s, or in no orbital, as between the atoms. At the conduction-band bottom it is so large that the named shells are a poor description. Most metals' empty p shells aren't projected on, so their neighbours' counts and shares take in part of that weight."]}, "run_times": {"this_property": ["Our DFT code, r²SCAN single point with density of states, 2 runs (9 atoms, 147 k-points, 1,372-point k-mesh for the density of states): 5 to 7 s each on 16 vCPUs (Intel Xeon).", "Of these, the runs added for the analysis of the shells (methods run: r²SCAN) used 1.9 vCPU-minutes.", "Of these, the runs added for the analysis of the band edges (methods run: r²SCAN) used 80 vCPU-seconds.", "A calculation may also rest on runs that weren't added for it."]}}